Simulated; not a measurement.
{"formula": "Rb3LaV2O8", "space_group": "P2_1/m", "property": "Bader charges", "method": {"name": "r²SCAN, with Bader's analysis of the density", "program": "our DFT code", "known_error": "In our tests on over 100 crystals, our DFT code's and VASP's mean charges of an element differed by 0.01 e in the median, and by about 0.3 e at most, in perchlorates, where our DFT code's match a calculation with all the electrons."}, "notes": ["Sites are numbered by element in the order of the structure's list, and are given only where an element's atoms differ by 0.05 e or more.", "A Bader charge is not an oxidation state: in a salt it's usually smaller, and in an alloy it also counts how the atoms share the space.", "Our own script averages the atoms' charges, and gives any maximum of the density on a bond between two like atoms of a non-metal or metalloid to those atoms.", "The remaining notes are on the crystal's structure and ground state.", "In a chromate or an alkali metal's vanadate, the gap in r²SCAN can be too wide, as four were by 15 to 23% in our tests."], "caution": "The crystal's structure or ground state is in some doubt; see the notes after the results.", "structure": {"cell": {"a": 7.862, "b": 6.036, "c": 10.146, "beta": 90.55}, "sites": [["Rb", "2e", 0.0054, 0.25, 0.1903], ["Rb", "2e", 0.3047, 0.25, 0.9191], ["Rb", "2e", 0.8647, 0.25, 0.5874], ["La", "2e", 0.508, 0.25, 0.2913], ["V", "2e", 0.3106, 0.25, 0.5751], ["V", "2e", 0.7317, 0.25, 0.9106], ["O", "2e", 0.2185, 0.25, 0.4219], ["O", "2e", 0.5215, 0.25, 0.5437], ["O", "2e", 0.67, 0.25, 0.0727], ["O", "2e", 0.9448, 0.25, 0.9022], ["O", "4f", 0.2568, 0.0156, 0.6619], ["O", "4f", 0.3449, 0.5161, 0.1678]], "relaxed_in": "r²SCAN", "starting_structure": "a guess, made by putting other elements into another crystal's structure, and relaxing or resizing it with learned potentials"}, "values": {"mean_charges_e": {"Rb": 0.86, "La": 2.24, "V": 2.21, "O": -1.16}, "charges_of_unlike_sites_e": {"O1": -1.16, "O2": -1.11, "O3": -1.17, "O4": -1.1, "O5": -1.17, "O6": -1.18}, "mean_basin_volumes_Å3": {"Rb": 24.7, "La": 18.6, "V": 7.4, "O": 16.7}}, "ground_state": {"method": "r²SCAN", "program": "our DFT code", "energy_above_hull_meV_per_atom": 0, "magnetic_order": "none"}, "notes_on_the_results": {"notes": ["The remaining notes are on the crystal's structure and ground state.", "Learned potentials relaxed some other structures of this formula and put them higher, and DFT didn't calculate them, so one may still be lower."]}, "run_times": {"this_property": ["Our DFT code, r²SCAN single point with Bader charges (28 atoms, 72 k-points): 36 s on 16 vCPUs (Intel Xeon)."]}}